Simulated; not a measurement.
{"capacitor": "A film of polar (Pca2₁) ZrO₂ (001), 8 cation planes thick, at the polar bulk's lattice, between Ru(0001) electrodes, polarised upwards, with one O moved from the film's outermost layer into the electrode at the bottom face", "model": "It's a periodic stack at 0 K, which starts as one domain with abrupt, coherent interfaces, though the search may move their outermost anions. One slab of the electrode joins the film's top to the next image's bottom, which shorts the capacitor. The cell's area is 80.0 Å², each plane has 6 of the film's cations, and the electrodes are strained onto it. Unless a change is named, the film starts stoichiometric, with each face ending in half of a plane of O, one for each outermost cation. Polarisation is counted from the cubic fluorite's, with every O kept between its two planes of cations.", "method": "Plane-wave PAW DFT in VASP 6.6.1 at 520 eV, with 3 irreducible k-points, Gaussian smearing of 0.15 eV and no spin. For each face the learned potential PET-MAD proposed structures, from a basin-hopping search of the registry and the outermost atoms' places, at one orientation of the electrode. Where it found several low ones, they were ranked by three DFT steps each, in a film of 6 cation planes whose middle was held as in the bulk. The whole stack's atoms and its third cell vector were then relaxed in r²SCAN+rVV10, with PET-MAD proposing the steps. Every other method is a single point on that structure. In that relaxed stack PET-MAD tried 18 anions to take and 24 places for the atom. After three DFT steps its best starts had 0.00 eV and 0.02 eV over the one that was relaxed in r²SCAN+rVV10, as a neutral cell. The defect repeats every 80 Å² (1.3×10¹⁴ cm⁻²), with its nearest image 7.3 Å away. A defect can trade electrons with the electrodes, and a charged one is then a sheet of charge, which can cost more than a dilute one would. No atom enters or leaves the cell. Where atoms took each other's sites, the defect is given where it ended. The emptied site is carried with the cation planes beside it. The bands' shifts are those of the electrostatic potential at the cations. A barrier is the distance from the Fermi level to the film's band edge, extrapolated to its outermost cations along the straight line of the electrostatic potential at its middle's atoms, whose slope is the field. In a polar (001) fluorite that line is fitted with a tail from each face, which falls to 31% a plane, so its field is the one that the middle would have without the faces' distortions. r²SCAN+rVV10's edges are those of a crystal that repeats the film's middle, on a Γ-centred mesh and without spin–orbit coupling. A layer's offset is null where it lacks a fifth or more of the bulk's anions. The outermost layer has the O on both sides of the outermost cations.", "known_errors": "Against measurements of which electrode takes more oxygen from Hf₀.₅Zr₀.₅O₂, three of four pairs are in the right order, which just misses our mark. TiN rightly comes before RuO₂, Mo and Pt, but W wrongly comes after Pt, by 0.3 eV (9%). Faces of nearly the same energy can have very different barriers, and the search can miss a lower one. Between HfO₂, Hf₀.₅Zr₀.₅O₂ and ZrO₂ on one electrode, beyond the usual shift between those films, 30% of the barriers differed by over 0.25 eV (14% of their mean), and the worst by 2.5 eV, which can reverse the change on switching. So such a difference may come from the face that was found, and not from the film or electrode.", "numerical_checks": "The relaxation took 6 DFT points, and left a largest force of 0.024 eV/Å. A single point with spin ended with no moment over 0.05 µB.", "doubts": ["The electrode is strained by up to 5.5%."], "the_film's_bulk": {"lattice": "stress-free", "atoms_in_its_cell": 12, "that_cell's_r²SCAN+rVV10_edges_A": [5.269, 5.059, 5.081], "angles_deg": [90.0, 90.0, 90.0], "gaps_eV": {"r²SCAN+rVV10": 4.39, "PBEsol": 3.83, "LDA": 3.79, "RPBE": 3.93, "TASK": 5.1, "HSE06": 5.53}, "the_polar_phase's_r²SCAN+rVV10_polarisation_across_the_film_uC_per_cm2": 54.3, "its_PBEsol_optical_permittivity": 5.43}, "the_electrodes": {"crystal": "hcp Ru", "face": "Ru(0001)", "r²SCAN+rVV10_bulk_a_b_c_A": [2.699, 2.699, 4.255], "principal_strains_to_fit_the_film_percent": [3.2, -5.5], "atomic_planes": 6, "atoms_in_its_first_plane": {"Ru": 13}}, "energy_to_make_it_eV": {"r²SCAN+rVV10": 3.8, "PBEsol": 3.78, "LDA": 3.71, "RPBE": 3.91, "the_methods_agree_in_sign": "yes", "PBEsol_on_a_finer_k-mesh": 3.78}, "without_the_defect": {"outcome": "It stays polar, with 109% of the bulk's polarisation across its middle.", "r²SCAN+rVV10_barriers_at_the_bottom_and_top_eV": {"for_electrons": [1.88, 2.35], "for_holes": [2.53, 2.06]}, "r²SCAN+rVV10_upward_field_MV_per_cm": 2.7}, "r²SCAN+rVV10_surroundings": {"the_emptied_site": {"height_above_the_bottom_cation_plane_A": -1.32, "its_nearest_atoms_before_A": "Ru 2.08; Zr 2.16; Zr 2.18; Ru 2.19; O 2.40; O 2.73; O 2.84; Ru 2.92", "and_after_A": "Ru 1.96; O 2.07; Zr 2.24; Zr 2.25; O 2.30; Ru 2.32; O 2.58; Ru 2.75"}, "the_moved_or_added_atom": {"height_above_the_bottom_cation_plane_A": -3.47, "its_nearest_atoms_A": "Ru 1.99; Ru 2.00; Ru 2.02; Ru 2.03; O 2.35; Ru 2.43; Ru 2.62; Ru 2.71", "Bader_charge_e": -0.91, "depth_past_the_electrode's_first_plane_of_metal_A": 0.51}, "electrons_that_the_electrode's_own_atoms_gain_at_the_bottom_and_top_by_Bader": [-0.03, 0.03], "cation_planes_from_the_bottom": {"height_A": [0.0, 2.52, 5.06, 7.59, 10.13, 12.65, 15.17, 17.6], "cations'_offset_above_their_layer's_anions_A": [null, 0.31, 0.32, 0.32, 0.33, 0.33, 0.35, null], "that_offset_in_the_bulk_A": [0.29, 0.29, 0.29, 0.29, 0.29, 0.29, 0.29, 0.29], "states_at_the_Fermi_level_per_eV_and_cation": [0.055, 0.0033, 0.00019, 1.6e-05, 4.5e-05, 0.00052, 0.006, 0.13], "cations'_mean_Bader_charge_e": [2.54, 2.68, 2.68, 2.68, 2.68, 2.68, 2.68, 2.42], "that_offset_without_the_defect_A": [null, 0.3, 0.31, 0.31, 0.32, 0.32, 0.34, null], "the_defect's_shift_of_the_bands_against_the_Fermi_level_eV": [-0.07, -0.13, -0.13, -0.1, -0.08, -0.05, -0.03, 0.0]}}, "r²SCAN+rVV10_structure": {"formula": "O96Zr48Ru78", "cell_A": [[5.269, 5.059, 0.0], [-5.269, 10.118, 0.0], [3.685, 1.562, 33.787]], "only_these_atoms_are_printed": "those within 4.5 Å of the defect", "the_emptied_site_x_y_z_A": [-3.91, 11.36, -1.32], "atoms_x_y_z_A": "Ru 3.32 8.55 -7.32; Ru 0.87 7.39 -7.30; Ru 1.28 10.14 -7.28; Ru 0.41 8.84 -5.23; Ru -2.46 4.97 -5.22; Ru 2.38 7.23 -5.22; Ru -4.09 9.25 -5.17; Ru -0.46 3.37 -5.15; Ru 1.98 4.56 -5.14; Ru -2.10 7.63 -5.11; Ru -1.66 10.40 -5.09; Ru 4.41 5.69 -5.07; Ru -0.02 6.15 -5.06; Ru 1.58 1.80 -5.06; Ru 0.78 11.52 -5.06; O 1.36 8.56 -3.47; Ru -1.21 8.92 -3.10; Ru 0.47 4.59 -3.10; Ru 3.35 8.57 -3.09; Ru -0.02 1.87 -3.07; Ru 2.86 5.86 -3.06; Ru -1.64 6.22 -3.05; Ru -3.60 7.78 -3.03; Ru -0.82 11.61 -3.03; Ru 2.49 3.11 -2.98; Ru -3.17 10.54 -2.93; Ru -0.43 14.43 -2.93; Ru 1.26 10.33 -2.54; Ru 0.58 7.01 -2.50; O -4.17 9.09 -1.50; O 1.35 3.82 -1.29; O -1.41 3.74 -1.14; O 1.10 8.72 -1.14; O -1.51 8.98 -1.12; Zr 5.26 5.06 -0.03; Zr -0.01 4.97 -0.03; Zr -2.65 7.70 -0.02; Zr 2.55 2.63 -0.02; Zr -0.06 10.01 0.04; Zr 2.58 7.79 0.06; O 3.50 6.02 0.57; O 0.86 1.66 0.65; O -1.80 11.09 0.68; O -1.12 13.74 1.01; O -3.75 9.12 1.15; O 1.52 4.01 1.23; O -1.11 3.64 1.30; Zr -2.35 10.07 2.52; Zr 0.29 2.69 2.57"}, "notes_on_the_results": {"doubts": ["At one face or both, the electrode's atoms moved by a median of up to 0.4 Å against the film, so the energy includes its sliding or rearranging."]}, "run_times": ["r²SCAN+rVV10 relaxation of the film's bulk crystal in VASP (12 atoms): 608 s on 32 vCPUs (AMD EPYC).", "r²SCAN+rVV10, PBEsol, LDA, RPBE, TASK band edges of the film's bulk crystal in VASP (12 atoms): 92 s on 32 vCPUs (AMD EPYC).", "HSE06 band edges of the film's bulk crystal in VASP (12 atoms): 2,387 s on 32 vCPUs (AMD EPYC).", "r²SCAN+rVV10 Berry phases and PBEsol optical permittivity of the film's bulk crystal in VASP (12 atoms): 736 s on 32 vCPUs (AMD EPYC).", "r²SCAN+rVV10 relaxation of an electrode's bulk crystal in VASP (2 atoms): 217 s on 16 vCPUs (AMD EPYC).", "search for an interface's structure with the learned potential PET-MAD, 2 runs (150 atoms): 725 to 741 s each on 32 vCPUs (AMD EPYC, Intel Xeon).", "first relaxation of a capacitor with the learned potential PET-MAD, 8 runs (186 to 222 atoms): 14 to 21 s each on 8 vCPUs (AMD EPYC, Intel Xeon).", "r²SCAN+rVV10 relaxation of a capacitor in VASP, with steps from PET-MAD, 12 runs (186 to 222 atoms): 3,458 to 20,194 s each on 32 vCPUs (AMD EPYC, Intel Xeon).", "search for a defect's site with the learned potential PET-MAD (222 atoms): 513 s on 32 vCPUs (AMD EPYC).", "r²SCAN+rVV10 single point of a capacitor in VASP, with Bader charges by critic2, 2 runs (222 atoms): 2,381 to 3,805 s each on 32 vCPUs (AMD EPYC, Intel Xeon).", "PBEsol, LDA, RPBE single points of a capacitor in VASP, 2 runs (222 atoms): 3,001 to 3,104 s each on 32 vCPUs (Intel Xeon).", "PBEsol single point of a capacitor in VASP, 2 runs (222 atoms): 1,341 to 2,181 s each on 32 vCPUs (AMD EPYC, Intel Xeon).", "r²SCAN+rVV10 single point of a capacitor with spin in VASP, 2 runs (222 atoms): 6,692 to 10,460 s each on 32 vCPUs (AMD EPYC).", "TASK single point of a capacitor in VASP (222 atoms): 4,082 s on 32 vCPUs (AMD EPYC).", "r²SCAN+rVV10 band edges and Berry phase of a crystal that repeats the film's middle in VASP (12 atoms): 87 s on 32 vCPUs (AMD EPYC)."]}